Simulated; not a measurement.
{"formula": "BaNi2S4", "space_group": "P2_1/m", "property": "lattice thermal conductivity", "of": {"temperature_K": 600}, "method": {"name": "the phonons' Boltzmann equation with three-phonon, four-phonon and isotope scattering, and wave-like tunnelling between branches, on forces from r²SCAN", "program": "The DFT code, phono3py 4.13 and FourPhonon 1.3, with our own scripts for the force constants", "known_error": "In our test of r²SCAN near 300 K on 44 crystals that are bonded in three dimensions, it lay typically 13% above single crystals' measured values and 50% above polycrystals', and one in ten was off by a factor of 2."}, "notes": ["The crystal is taken as perfectly ordered, and any mixing of its elements on one kind of site, as in a solid solution, would usually lower the conductivity, and greatly if their masses differ widely.", "The conductivity is a mean over directions, for the perfect lattice as it is at 0 K, whether or not that survives to this temperature.", "The force constants were fitted to the forces in 100 randomly displaced supercells, with Born charges found by perturbation theory with r²SCAN.", "The strongest bonds set the cubic forces' share, which says little of a loosely held atom.", "The carriers' medians are weighted by the heat that each mode carries, and that of the free path needn't be the product of the other two. These medians follow whichever modes still carry the heat, so more scattering can raise them.", "The carriers' speed along a direction is only its part that way, and the figures that name no direction are of the mean.", "Branches are counted from the lowest at each wavevector.", "The phonons' mesh has 567 wavevectors, and a listed mode's share of the heat is that of all its equivalent wavevectors together. The modes nearest Γ also stand for the longer waves that the mesh misses, so their shares, and those of the lowest frequencies, depend on the mesh.", "Tunnelling between branches is in the conductivity, and is left out of the shares of the heat and of the medians.", "An element's sites are numbered in the order in which the structure lists them.", "Wavevectors q are in the reciprocal axes of the conventional cell."], "structure": {"cell": {"a": 6.495, "b": 6.515, "c": 7.145, "beta": 109.43}, "sites": [["Ba", "2e", 0.2825, 0.25, 0.4927], ["Ni", "2a", 0, 0, 0], ["Ni", "2e", 0.5125, 0.25, 0.0079], ["S", "2e", 0.0254, 0.25, 0.8004], ["S", "2e", 0.7909, 0.25, 0.5134], ["S", "4f", 0.3595, 0.0034, 0.1237]], "relaxed_in": "r²SCAN", "starting_structure": "a guess, made by putting other elements into another crystal's structure, and relaxing or resizing it with learned potentials"}, "values": {"conductivity_W_per_m_K": 2.5, "conductivity_by_axis_W_per_m_K": {"a": 2.6, "b": 3.2, "c": 1.6}, "principal_conductivities_W_per_m_K": [1.6, 2.6, 3.2], "isotopically_pure_conductivity_W_per_m_K": 2.5, "conductivity_in_100_nm_grains_W_per_m_K": 1.9, "conductivity_by_axis_within_one_100_nm_grain_W_per_m_K": {"a": 2.0, "b": 2.7, "c": 1.2}, "frequency_below_which_heat_is_carried_in_100_nm_grains_cm-1": {"50%": 57, "90%": 203}, "percent_of_heat_by_the_lowest_three_branches_in_100_nm_grains": 58, "lattice_thermal_diffusivity_mm2_per_s": 1.2, "isochoric_heat_capacity_MJ_per_m3_K": 1.97, "heat_carriers": {"median_free_path_nm": 19, "median_speed_km_per_s": 2.2, "median_lifetime_ps": 7.7, "percent_of_heat_capacity_that_carries_half_the_heat": 1.2}, "heat_carriers_along_the_best_direction": {"median_speed_km_per_s": 1.6, "median_lifetime_ps": 5.3, "percent_of_heat_capacity_that_carries_half_the_heat": 1.7}, "heat_carriers_along_the_worst_direction": {"median_speed_km_per_s": 1.8, "median_lifetime_ps": 12, "percent_of_heat_capacity_that_carries_half_the_heat": 0.29}, "frequency_below_which_heat_is_carried_cm-1": {"50%": 48, "90%": 169}, "percent_of_heat_by_frequency_cm-1": {"0 to 25": 18, "25 to 50": 35, "50 to 75": 18, "75 to 100": 7, "100 to 125": 5, "125 to 150": 4, "150 to 175": 4, "175 to 200": 2, "200 to 225": 2, "225 to 250": 1, "over 250": 5}, "percent_of_heat_by_branch": {"1": 25, "2": 23, "3": 19, "4": 3, "5": 2, "6": 2, "7 to 42": 26}, "modes_that_carry_the_most_heat": [{"branch": 3, "at": "q = (1/9, 1/9, 0)", "equivalent_wavevectors": 4, "frequency_cm-1": 39, "speed_km_per_s": 4.7, "lifetime_ps": 15, "percent_of_heat": 2.2}, {"branch": 1, "at": "q = (1/9, 0, 0)", "equivalent_wavevectors": 2, "frequency_cm-1": 15, "speed_km_per_s": 2.6, "lifetime_ps": 74, "percent_of_heat": 1.9}, {"branch": 2, "at": "q = (0, 0, 1/7)", "equivalent_wavevectors": 2, "frequency_cm-1": 17, "speed_km_per_s": 2.8, "lifetime_ps": 53, "percent_of_heat": 1.9}, {"branch": 3, "at": "q = (0, 1/9, 0)", "equivalent_wavevectors": 2, "frequency_cm-1": 30, "speed_km_per_s": 5.0, "lifetime_ps": 20, "percent_of_heat": 1.9}, {"branch": 2, "at": "q = (0, 1/9, 0)", "equivalent_wavevectors": 2, "frequency_cm-1": 17, "speed_km_per_s": 2.9, "lifetime_ps": 58, "percent_of_heat": 1.8}, {"branch": 3, "at": "q = (0, 0, 1/7)", "equivalent_wavevectors": 2, "frequency_cm-1": 27, "speed_km_per_s": 3.7, "lifetime_ps": 28, "percent_of_heat": 1.8}, {"branch": 2, "at": "q = (1/9, 0, 0)", "equivalent_wavevectors": 2, "frequency_cm-1": 16, "speed_km_per_s": 2.7, "lifetime_ps": 63, "percent_of_heat": 1.8}, {"branch": 2, "at": "q = (0, 1/9, 1/7)", "equivalent_wavevectors": 4, "frequency_cm-1": 25, "speed_km_per_s": 2.7, "lifetime_ps": 32, "percent_of_heat": 1.6}], "heat_capacity_weighted_anharmonic_linewidth_percent_of_frequency": 2.6, "cubic_forces_at_classical_thermal_displacements_percent_of_harmonic": 25, "four_phonon_percent_of_heat_carrying_phonons_scattering": 10, "tunnelling_percent_of_conductivity": 8}, "ground_state": {"method": "r²SCAN", "program": "dft", "energy_above_hull_meV_per_atom": 33, "magnetic_order": "none"}, "notes_on_the_results": {"notes": ["The direction of the lowest principal value lies 4° from the normal to a and b.", "The conductivity would be 12% higher without four-phonon scattering, and 1% lower in the relaxation-time approximation.", "Our own correction for the longest sound waves, which phono3py's mesh samples poorly, gives 11% of the conductivity.", "The grains' walls are taken to scatter every phonon. The conductivity in grains includes 0.21 W/(m K) of tunnelling, which was calculated again with the walls' scattering added to the modes' widths. The values by axis within one grain include tunnelling.", "Tunnelling isn't calculated again for the mean values without four-phonon scattering and with one isotope of each element, but is held at 0.20 W/(m K).", "By the fitted force constants, the lowest optical mode at Γ is 66 cm⁻¹, moving the atoms mostly along b, with 53% of its kinetic energy on Ba, 27% on Ni (15% on Ni1 and 12% on Ni2) and 19% on S (12% on S3); and the lowest mode of the waves that double the cell, at q = (1/2, 0, 1/2), is 38 cm⁻¹, with 40% of its kinetic energy on S (21% on S3), 38% on Ba and 21% on Ni (21% on Ni1). Under 40 cm⁻¹ the fit can be off by tens of cm⁻¹, and can hide a weak instability. A mode can be low because its atoms are heavy, so these shares needn't show which atom is held most loosely.", "A separate calculation of its harmonic spectrum, by frozen waves, found no imaginary mode at its own wavevectors.", "The remaining notes are on the crystal's structure and ground state.", "At its size, the gap in r²SCAN is typically 20 to 40% too narrow, by our tests, and can be under half the real one."]}, "run_times": {"this_property": ["Drawing of randomly displaced supercells: 2 s on 4 vCPUs (Intel Xeon).", "r²SCAN single point, 94 runs: from 6 s (42 atoms, 2×2×2 k-mesh) to 60 s (70 atoms, 2×2×2 k-mesh) on 16 vCPUs, summing to 22 min.", "r²SCAN single point, 10 runs: from 13 s (42 atoms, 6 k-points) to 24 s (56 atoms, 4 k-points) on 4 vCPUs, summing to 3.2 min.", "r²SCAN DFPT permittivity and Born charges with their ground state (14 atoms, 80 k-points, further k-points of its own for the field's response): 38 s on 16 vCPUs (AMD EPYC).", "phono3py and FourPhonon, phonon Boltzmann transport with three-phonon scattering and randomly sampled four-phonon processes, after a fit of force constants to given forces (14 atoms, 567 three-phonon q-points): 5.3 min on 16 vCPUs (Intel Xeon).", "Together these used 7.6 vCPU-hours."]}}